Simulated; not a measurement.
{"series": "Wet etching by F⁻ with NH₄⁺, with 3 further water molecules: Ge–SiH₃, with H or SiH₃ on the centre", "what_changes": "the number of SiH₃ groups on the centre", "about": "These values are gathered from the members' own records, and the series may have further members that aren't given here. A pair of members is compared in the methods that have both. The methods disagree on it if two put it in opposite orders, each by more than any stated margin, and it's otherwise too close to tell if one is within that margin. Signs are counted likewise. A percentage is null where the mean size is within the margin. Agreement between methods doesn't show that they're right.", "quantities": [{"quantity": "the free-energy barrier at 25 °C, in kJ/mol, as the largest rise from the separate reactants, their complex or an intermediate", "methods_and_checks": ["Each cluster is a free molecule, whose name gives the bond that breaks after a dash, or as atoms 1 and 2 of its SMILES, and one step's rate isn't a film's etch rate. The functionals' values are def2-TZVPD single points by PySCF 2.15.1, in SMD water unless another continuum is named, on B3LYP-D4's structures, which a learned potential proposed, and with B3LYP-D4's vibrations. Any CCSD(T) is Psi4 1.11's DLPNO, with MP2's correction to the basis limit and ωB97M-V's solvation. The separate reactants are the cluster alone, and the etchant with its waters, each at 1 mol/L but for water, which is pure. Every method's barrier is along the path whose top is the lowest found by ωB97M-V, though it may start from a minimum beside that path, and every method's highest free energy is on that same path, which needn't be the lowest by the other methods. These calculations missed their check against measurements. ωB97M-V's barriers are 13 kJ/mol (17%) off on average for molecules in water, and order 49 of 53 clearly different pairs rightly, but its differences are about as far off as the measured ones are large. Against films' etch rates it's 27 kJ/mol (30%) off for Si, Ge and their compounds, and 44 (54%) too low for metals' oxides. It orders only 24 of 35 clear pairs of films rightly, and wrongly makes nitride faster than silica in dilute HF, and Ge slower than Si in H₂O₂.", "The etchant's parts start together, and the cost of bringing them together from a dilute bath is left out."], "members": [{"member": "GeH₃–SiH₃", "note": "Direct. Its zero leaves out the coming together of F⁻ and NH₄⁺ from a dilute bath, whose free energy is −6 kJ/mol by ωB97M-V at 1 mol/L, from three waters round each. Its record lists a doubt.", "ωB97M-V": 175.2, "PBE0-D3(BJ)": 177.1, "r²SCAN-D4": 180.3, "LC-ωPBE-D3(BJ)": 194.2, "CCSD(T)": 190.4, "ωB97M-V in C-PCM": 178.9}, {"member": "GeH₂(SiH₃)–SiH₃", "note": "Direct. Its zero leaves out the coming together of F⁻ and NH₄⁺ from a dilute bath, whose free energy is −6 kJ/mol by ωB97M-V at 1 mol/L, from three waters round each.", "ωB97M-V": 180.8, "PBE0-D3(BJ)": 185.2, "r²SCAN-D4": 186.5, "LC-ωPBE-D3(BJ)": 198.5, "ωB97M-V in C-PCM": 177.7}, {"member": "GeH(SiH₃)₂–SiH₃", "note": "Direct. Its zero leaves out the coming together of F⁻ and NH₄⁺ from a dilute bath, whose free energy is −6 kJ/mol by ωB97M-V at 1 mol/L, from three waters round each.", "ωB97M-V": 186.6, "PBE0-D3(BJ)": 192.1, "r²SCAN-D4": 193.3, "LC-ωPBE-D3(BJ)": 205.0, "ωB97M-V in C-PCM": 183.1}, {"member": "Ge(SiH₃)₃–SiH₃", "note": "Direct. Its zero leaves out the coming together of F⁻ and NH₄⁺ from a dilute bath, whose free energy is −6 kJ/mol by ωB97M-V at 1 mol/L, from three waters round each. Its record lists a doubt.", "ωB97M-V": 203.2, "PBE0-D3(BJ)": 208.4, "r²SCAN-D4": 208.4, "LC-ωPBE-D3(BJ)": 223.9, "ωB97M-V in C-PCM": 202.2}], "agreement": {"margin": 4.0, "all methods": {"on_each_member's_sign": {"agree": 4, "disagree": 0}, "on_each_pair's_order": {"agree": 5, "disagree": 0, "too_close_to_tell": 1}}, "PBE0-D3(BJ) against ωB97M-V": {"on_each_member's_sign": {"agree": 4, "disagree": 0}, "on_each_pair's_order": {"agree": 6, "disagree": 0}, "mean_difference": 4.25, "mean_absolute_difference_as_percent_of_the_mean_size": 2.3, "mean_absolute_difference_in_changes_between_members_as_percent_of_their_mean_size": 12.9}, "r²SCAN-D4 against ωB97M-V": {"on_each_member's_sign": {"agree": 4, "disagree": 0}, "on_each_pair's_order": {"agree": 6, "disagree": 0}, "mean_difference": 5.68, "mean_absolute_difference_as_percent_of_the_mean_size": 3.0, "mean_absolute_difference_in_changes_between_members_as_percent_of_their_mean_size": 5.9}, "LC-ωPBE-D3(BJ) against ωB97M-V": {"on_each_member's_sign": {"agree": 4, "disagree": 0}, "on_each_pair's_order": {"agree": 6, "disagree": 0}, "mean_difference": 19.0, "mean_absolute_difference_as_percent_of_the_mean_size": 10.2, "mean_absolute_difference_in_changes_between_members_as_percent_of_their_mean_size": 10.7}, "ωB97M-V in C-PCM against ωB97M-V": {"on_each_member's_sign": {"agree": 4, "disagree": 0}, "on_each_pair's_order": {"agree": 5, "disagree": 0, "too_close_to_tell": 1}, "mean_difference": -0.975, "mean_absolute_difference_as_percent_of_the_mean_size": 1.5, "mean_absolute_difference_in_changes_between_members_as_percent_of_their_mean_size": 26.4}}}, {"quantity": "the path's highest free energy above the separate reactants at 25 °C, in kJ/mol", "methods_and_checks": ["Each cluster is a free molecule, whose name gives the bond that breaks after a dash, or as atoms 1 and 2 of its SMILES, and one step's rate isn't a film's etch rate. The functionals' values are def2-TZVPD single points by PySCF 2.15.1, in SMD water unless another continuum is named, on B3LYP-D4's structures, which a learned potential proposed, and with B3LYP-D4's vibrations. Any CCSD(T) is Psi4 1.11's DLPNO, with MP2's correction to the basis limit and ωB97M-V's solvation. The separate reactants are the cluster alone, and the etchant with its waters, each at 1 mol/L but for water, which is pure. Every method's barrier is along the path whose top is the lowest found by ωB97M-V, though it may start from a minimum beside that path, and every method's highest free energy is on that same path, which needn't be the lowest by the other methods. These calculations missed their check against measurements. ωB97M-V's barriers are 13 kJ/mol (17%) off on average for molecules in water, and order 49 of 53 clearly different pairs rightly, but its differences are about as far off as the measured ones are large. Against films' etch rates it's 27 kJ/mol (30%) off for Si, Ge and their compounds, and 44 (54%) too low for metals' oxides. It orders only 24 of 35 clear pairs of films rightly, and wrongly makes nitride faster than silica in dilute HF, and Ge slower than Si in H₂O₂.", "The etchant's parts start together, and the cost of bringing them together from a dilute bath is left out."], "members": [{"member": "GeH₃–SiH₃", "ωB97M-V": 175.2, "PBE0-D3(BJ)": 177.1, "r²SCAN-D4": 180.3, "LC-ωPBE-D3(BJ)": 194.2, "CCSD(T)": 190.4, "ωB97M-V in C-PCM": 178.9}, {"member": "GeH₂(SiH₃)–SiH₃", "ωB97M-V": 180.8, "PBE0-D3(BJ)": 185.2, "r²SCAN-D4": 186.5, "LC-ωPBE-D3(BJ)": 198.5, "ωB97M-V in C-PCM": 177.7}, {"member": "GeH(SiH₃)₂–SiH₃", "ωB97M-V": 186.6, "PBE0-D3(BJ)": 192.1, "r²SCAN-D4": 193.3, "LC-ωPBE-D3(BJ)": 205.0, "ωB97M-V in C-PCM": 183.1}, {"member": "Ge(SiH₃)₃–SiH₃", "ωB97M-V": 203.2, "PBE0-D3(BJ)": 208.4, "r²SCAN-D4": 208.4, "LC-ωPBE-D3(BJ)": 223.9, "ωB97M-V in C-PCM": 202.2}], "agreement": {"margin": 4.0, "all methods": {"on_each_member's_sign": {"agree": 4, "disagree": 0}, "on_each_pair's_order": {"agree": 5, "disagree": 0, "too_close_to_tell": 1}}, "PBE0-D3(BJ) against ωB97M-V": {"on_each_member's_sign": {"agree": 4, "disagree": 0}, "on_each_pair's_order": {"agree": 6, "disagree": 0}, "mean_difference": 4.25, "mean_absolute_difference_as_percent_of_the_mean_size": 2.3, "mean_absolute_difference_in_changes_between_members_as_percent_of_their_mean_size": 12.9}, "r²SCAN-D4 against ωB97M-V": {"on_each_member's_sign": {"agree": 4, "disagree": 0}, "on_each_pair's_order": {"agree": 6, "disagree": 0}, "mean_difference": 5.68, "mean_absolute_difference_as_percent_of_the_mean_size": 3.0, "mean_absolute_difference_in_changes_between_members_as_percent_of_their_mean_size": 5.9}, "LC-ωPBE-D3(BJ) against ωB97M-V": {"on_each_member's_sign": {"agree": 4, "disagree": 0}, "on_each_pair's_order": {"agree": 6, "disagree": 0}, "mean_difference": 19.0, "mean_absolute_difference_as_percent_of_the_mean_size": 10.2, "mean_absolute_difference_in_changes_between_members_as_percent_of_their_mean_size": 10.7}, "ωB97M-V in C-PCM against ωB97M-V": {"on_each_member's_sign": {"agree": 4, "disagree": 0}, "on_each_pair's_order": {"agree": 5, "disagree": 0, "too_close_to_tell": 1}, "mean_difference": -0.975, "mean_absolute_difference_as_percent_of_the_mean_size": 1.5, "mean_absolute_difference_in_changes_between_members_as_percent_of_their_mean_size": 26.4}}}]}